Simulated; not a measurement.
{"series": "Ordered monolayers: R–PO(OH)₂ → RPO₃H* + ½ H₂; bare TiC(100); 3.57 molecules per nm²", "what_changes": "the tail", "about": "These values are gathered from the members' own records, and the series may have further members that aren't given here. A pair of members is compared in the methods that have both. The methods disagree on it if two put it in opposite orders, each by more than any stated margin, and it's otherwise too close to tell if one is within that margin. Signs are counted likewise. A percentage is null where the mean size is within the margin. Agreement between methods doesn't show that they're right.", "quantities": [{"quantity": "the energy of the equation, per molecule, in eV", "methods_and_checks": ["Plane-wave PAW DFT in VASP 6.6.1, at 0 K with no vibrations. rev-vdW-DF2 relaxed the structures, and r²SCAN+rVV10, optB88-vdW and BEEF-vdW are single points on those. This slab is thin: with four more planes, two layers' changes of work function moved by 0.10 and 0.06 eV (5 and 19%), and the energy moved by at most 0.05 eV (4%). These calculations missed our marks against measured monolayers, as their changes of work function are off by 69 to 87%, mostly too negative, and their energies are unchecked. A second, harder search of 55 random layers found a packing over 0.1 eV lower for 3 of them, by up to 0.3 eV (16%). It moved their changes of work function, which depend strongly on the packing, by about 0.14 eV (12%) on average, and by up to 1.6 eV."], "members": [{"member": "R = butyl", "rev-vdW-DF2": -2.06, "r²SCAN+rVV10": -2.19, "optB88-vdW": -2.38, "BEEF-vdW": -1.57}, {"member": "R = phenyl", "rev-vdW-DF2": -2.12, "r²SCAN+rVV10": -2.25, "optB88-vdW": -2.44, "BEEF-vdW": -1.66}, {"member": "R = octyl", "rev-vdW-DF2": -2.39, "r²SCAN+rVV10": -2.52, "optB88-vdW": -2.85, "BEEF-vdW": -1.86}, {"member": "R = 1H,1H,2H,2H-perfluorodecyl", "rev-vdW-DF2": -2.43, "r²SCAN+rVV10": -2.69, "optB88-vdW": -3.08, "BEEF-vdW": -2.26}, {"member": "R = dodecyl", "rev-vdW-DF2": -2.73, "r²SCAN+rVV10": -2.87, "optB88-vdW": -3.33, "BEEF-vdW": -2.15}], "agreement": {"margin": 0.1, "all methods": {"on_each_member's_sign": {"agree": 5, "disagree": 0}, "on_each_pair's_order": {"agree": 7, "disagree": 1, "too_close_to_tell": 2}}, "r²SCAN+rVV10 against rev-vdW-DF2": {"on_each_member's_sign": {"agree": 5, "disagree": 0}, "on_each_pair's_order": {"agree": 8, "disagree": 0, "too_close_to_tell": 2}, "mean_difference": -0.158, "mean_absolute_difference_as_percent_of_the_mean_size": 6.7, "mean_absolute_difference_in_changes_between_members_as_percent_of_their_mean_size": 16.4}, "optB88-vdW against rev-vdW-DF2": {"on_each_member's_sign": {"agree": 5, "disagree": 0}, "on_each_pair's_order": {"agree": 8, "disagree": 0, "too_close_to_tell": 2}, "mean_difference": -0.47, "mean_absolute_difference_as_percent_of_the_mean_size": 20.0, "mean_absolute_difference_in_changes_between_members_as_percent_of_their_mean_size": 57.0}, "BEEF-vdW against rev-vdW-DF2": {"on_each_member's_sign": {"agree": 5, "disagree": 0}, "on_each_pair's_order": {"agree": 7, "disagree": 1, "too_close_to_tell": 2}, "mean_difference": 0.446, "mean_absolute_difference_as_percent_of_the_mean_size": 19.0, "mean_absolute_difference_in_changes_between_members_as_percent_of_their_mean_size": 53.9}}}, {"quantity": "the change of work function, in eV", "methods_and_checks": ["Plane-wave PAW DFT in VASP 6.6.1, at 0 K with no vibrations. rev-vdW-DF2 relaxed the structures, and r²SCAN+rVV10, optB88-vdW and BEEF-vdW are single points on those. This slab is thin: with four more planes, two layers' changes of work function moved by 0.10 and 0.06 eV (5 and 19%), and the energy moved by at most 0.05 eV (4%). These calculations missed our marks against measured monolayers, as their changes of work function are off by 69 to 87%, mostly too negative, and their energies are unchecked. A second, harder search of 55 random layers found a packing over 0.1 eV lower for 3 of them, by up to 0.3 eV (16%). It moved their changes of work function, which depend strongly on the packing, by about 0.14 eV (12%) on average, and by up to 1.6 eV."], "members": [{"member": "R = butyl", "rev-vdW-DF2": -0.18, "r²SCAN+rVV10": -0.14, "optB88-vdW": -0.16, "BEEF-vdW": -0.05}, {"member": "R = phenyl", "rev-vdW-DF2": -0.47, "r²SCAN+rVV10": -0.43, "optB88-vdW": -0.44, "BEEF-vdW": -0.32}, {"member": "R = octyl", "rev-vdW-DF2": -0.18, "r²SCAN+rVV10": -0.13, "optB88-vdW": -0.16, "BEEF-vdW": -0.04}, {"member": "R = 1H,1H,2H,2H-perfluorodecyl", "rev-vdW-DF2": 1.5, "r²SCAN+rVV10": 1.57, "optB88-vdW": 1.54, "BEEF-vdW": 1.67}, {"member": "R = dodecyl", "rev-vdW-DF2": -0.16, "r²SCAN+rVV10": -0.12, "optB88-vdW": -0.15, "BEEF-vdW": -0.03}], "agreement": {"margin": 0.3, "all methods": {"on_each_member's_sign": {"agree": 2, "disagree": 0, "too_close_to_tell": 3}, "on_each_pair's_order": {"agree": 4, "disagree": 0, "too_close_to_tell": 6}}, "r²SCAN+rVV10 against rev-vdW-DF2": {"on_each_member's_sign": {"agree": 2, "disagree": 0, "too_close_to_tell": 3}, "on_each_pair's_order": {"agree": 5, "disagree": 0, "too_close_to_tell": 5}, "mean_difference": 0.048, "mean_absolute_difference_as_percent_of_the_mean_size": 9.6, "mean_absolute_difference_in_changes_between_members_as_percent_of_their_mean_size": 1.8}, "optB88-vdW against rev-vdW-DF2": {"on_each_member's_sign": {"agree": 2, "disagree": 0, "too_close_to_tell": 3}, "on_each_pair's_order": {"agree": 4, "disagree": 0, "too_close_to_tell": 6}, "mean_difference": 0.024, "mean_absolute_difference_as_percent_of_the_mean_size": 4.8, "mean_absolute_difference_in_changes_between_members_as_percent_of_their_mean_size": 1.8}, "BEEF-vdW against rev-vdW-DF2": {"on_each_member's_sign": {"agree": 2, "disagree": 0, "too_close_to_tell": 3}, "on_each_pair's_order": {"agree": 4, "disagree": 0, "too_close_to_tell": 6}, "mean_difference": 0.144, "mean_absolute_difference_as_percent_of_the_mean_size": 28.9, "mean_absolute_difference_in_changes_between_members_as_percent_of_their_mean_size": 2.5}}}]}